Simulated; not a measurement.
{"series": "Core-level shifts of the host's atoms around a guest on a site of B next to a vacancy of B in cubic BN", "what_changes": "the guest and the charge, and with them at times the shape or the kind of site", "about": "These values are gathered from the members' own records, and the series may have further members that aren't given here. A pair of members is compared in the methods that have both. The methods disagree on it if two put it in opposite orders, each by more than any stated margin, and it's otherwise too close to tell if one is within that margin. Signs are counted likewise. A percentage is null where the mean size is within the margin. Agreement between methods doesn't show that they're right.", "quantities": [{"quantity": "the N 1s shift of any N that is bonded to H, or else of the defect's own N, or else of the one whose bonds it changes most, or if our count of bonds finds none, of the one within 5.5 Å that has the largest initial-state shift, against its own site in the perfect crystal (or, if it's on none, the mean of the sites), in eV", "methods_and_checks": ["Each is a ΔSCF shift in VASP, with a whole core hole, on r²SCAN's structure in a cell of 216 sites, and is positive for a higher binding energy. A small v is a vacancy. This method missed its lab check: r²SCAN's shifts of hosts' atoms were a mean 56% off those measured for the same bonds at surfaces, at interfaces and in films, mostly too large at charged defects and too small at neutral ones, and its shifts of guests were 89% off. That of Si–H in silicon had the wrong sign, and no metal's line was checked."], "members": [{"member": "C_B–v_B(-2)", "note": "The N is on or near a site of its own, 1.4 Å from the nearest part of the defect, and has 1 C at 1.39 Å and 2 B at 1.51 Å.", "r²SCAN": -2.11, "HSE06": -2.2, "PBEsol": -2.12}, {"member": "Si_B–v_B(-2)", "note": "The N is on or near a site of its own, 1.6 Å from the nearest part of the defect, and has 2 B at 1.46 Å and 1 Si at 1.61 Å.", "r²SCAN": -3.11, "HSE06": -3.18, "PBEsol": -3.09}], "agreement": {"margin": 0.1, "all methods": {"on_each_member's_sign": {"agree": 2, "disagree": 0}, "on_each_pair's_order": {"agree": 1, "disagree": 0}}, "HSE06 against r²SCAN": {"on_each_member's_sign": {"agree": 2, "disagree": 0}, "on_each_pair's_order": {"agree": 1, "disagree": 0}, "mean_difference": -0.08, "mean_absolute_difference_as_percent_of_the_mean_size": 3.1, "mean_absolute_difference_in_changes_between_members_as_percent_of_their_mean_size": 2.0}, "PBEsol against r²SCAN": {"on_each_member's_sign": {"agree": 2, "disagree": 0}, "on_each_pair's_order": {"agree": 1, "disagree": 0}, "mean_difference": 0.005, "mean_absolute_difference_as_percent_of_the_mean_size": 0.6, "mean_absolute_difference_in_changes_between_members_as_percent_of_their_mean_size": 3.0}}}]}